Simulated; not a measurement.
{"material": "P4₂/nmc HfO₂(001) on I-42m Cu₂CdGeSe₄(001)", "family": "junctions of semiconductors and insulators", "design": {"substrate": "Cu2CdGeSe4", "film": "HfO2 P4_2/nmc", "fit": 1}, "method": "One abrupt interface between two stoichiometric slabs in vacuum, at 0 K, with the film strained to the substrate. Indices are on the axes of each space group's standard setting. Each crystal was relaxed beforehand in r²SCAN+rVV10 in VASP. The learned potential PET-MAD ranked its faces and endings, and with D3 chose the arrangement, and but for magnetic metals and some other magnets set the film's thinning and inner displacements and each slab's far face, which DFT holds as they are. r²SCAN+rVV10 in our DFT code (PAW, 480 eV, dipole correction) relaxed up to 6 Å on each side of the interface, and the same atoms of each slab alone, for up to three pairs of endings. The values are those of the pair with the highest work of separation less the cost of its two cuts, which is the potential's less what the bare slabs gain in DFT. Band edges are those of the unstrained bulk crystals in HSE06, plus any spin–orbit shift from r²SCAN in VASP, lined up by the atoms' potentials in each slab's middle, and followed to the interface along any field there.", "check_against_measurements": {"summary": "The valence offsets were compared with published measurements on 103 pairs, whatever face was measured, and the conduction offsets on 40, many of them derived from measured gaps. They were 0.91 and 0.93 eV off (root mean square). Half of the valence offsets were within 0.38 eV, but 19 missed by over 1 eV, and the worst by 3.9 eV. Sorted afterwards, those with a face that is said to be made neutral by a partly filled plane, or with a warning of a field, did no better than predicting no change, and those with a gap of over 6 eV were about 1.2 eV off. The work and the dipole are unchecked. About a fifth of the library was added after this comparison: most of its magnets, ordered alloys and semimetals, every crystal of over 24 atoms, and those with Pr, Nd or a noble gas.", "properties": {"valence offset": {"bar": "missed, with a mean error in a change of 0.92 eV, against a bar of 0.35 and 1.76 for predicting no change", "least_change_taken_as_resolved": "0.95 eV"}, "conduction offset": {"bar": "missed, with a mean error in a change of 0.70 eV, against a bar of 0.35 and 1.42 for predicting no change", "least_change_taken_as_resolved": "0.95 eV"}}}, "warnings": ["Nothing tests how far the two crystals would react in time, or whether this interface could be grown. Other faces, endings or oxygen contents can give very different values."], "caution": "Some of these results are doubtful; see the notes after them.", "substrate": {"formula": "Cu2CdGeSe4", "space_group": "I-42m", "lattice_lengths_A": [5.754, 5.754, 11.037], "face": "(001)", "cells_in_the_ending": 1, "outer_planes_before_relaxing": "Cu, Se₂ at 1.3 Å, CdGe at 2.8 Å (the cut goes through a plane of Cu₂, and leaves it partly filled, with Cu)", "on_the_relaxed_bare_face": "each element's outermost atom lies at a depth of 0.0 Å for Cu, 0.1 Å for Se, 1.5 Å for Cd and 1.6 Å for Ge", "hse06_gap_eV": 0.83, "r2scan_rvv10_gap_without_spin_orbit_coupling_eV": 0.17, "spin_orbit_coupling_included": true, "bare_ionisation_energy_eV": 5.3, "bare_electron_affinity_eV": 4.48}, "film": {"formula": "HfO2", "space_group": "P4_2/nmc", "lattice_lengths_A": [3.564, 3.564, 5.152], "face": "(001)", "cells_in_the_ending": 1, "outer_planes_before_relaxing": "O, Hf at 1.0 Å, O at 2.1 Å, O at 2.6 Å", "on_the_relaxed_bare_face": "each element's outermost atom lies at a depth of 0.0 Å for O and 0.9 Å for Hf", "note": "The lattice lengths are the unstrained crystal's, and the bare levels the strained film's.", "hse06_gap_eV": 6.3, "r2scan_rvv10_gap_without_spin_orbit_coupling_eV": 5.16, "spin_orbit_coupling_included": true, "bare_ionisation_energy_eV": 8.97, "bare_electron_affinity_eV": 2.66}, "fit": "5 cells of HfO₂(001) on 2 of Cu₂CdGeSe₄(001), with [2-10] along [110], in 66.2 Å² and 169 atoms; the film is strained by +2.1% and +2.1% in the plane and −0.7% along its normal", "values": {"valence_offset_eV": -4.1, "conduction_offset_eV": 1.38, "work_of_separation_J_per_m2": 0.39, "shortest_distance_across_A": 2.07, "interface_dipole_eV": -0.44, "alignment": "straddling (type I), with the lower conduction edge in Cu₂CdGeSe₄ and the higher valence edge in Cu₂CdGeSe₄"}, "standard_errors": {}, "definitions": {"valence_offset_eV": "The film's valence edge less the substrate's.", "conduction_offset_eV": "The film's conduction edge less the substrate's.", "work_of_separation_J_per_m2": "The energy to part the interface into two relaxed slabs, with the film still strained.", "shortest_distance_across_A": "The shortest distance between an atom of the substrate and one of the film.", "interface_dipole_eV": "How far joining raises the film's levels against the substrate's, from where a common vacuum level puts them."}, "search": ["the learned potential PET-MAD, with D3's dispersion, relaxed 32 placings, and has a work of separation of 0.45 J/m² for this one", "Cu₂CdGeSe₄ ends, before relaxing and in one cell of its face, in Cu, Se₂ at 1.3 Å, CdGe at 2.8 Å (the cut goes through a plane of Cu₂, and leaves it partly filled, with Cu)", "HfO₂ ends, before relaxing and in one cell of its face, in O, Hf at 1.0 Å, O at 2.1 Å, O at 2.6 Å"], "other_endings": [], "bonding": "shortest distance across 2.07 Å (O–Cu, the film's atom first); contacts within 1.17 times their covalent radii and 0.7 Å of both atoms' shortest: O–Cu 3.0 per nm² at 2.07–2.08 Å, Hf–Se 1.5 per nm² at 3.44 Å", "structure": {"cell_A": [[5.754, 5.754, 0.0], [-5.754, 5.754, 0.0], [0.0, 0.0, 53.76]], "symbols": "Cu Se Se Cd Ge Se Se Cu Cu Se Se Cd Ge Se Se Cu Cu Se Se Cd Ge Se Se Cu Cu Se Se Cd Ge Se Se Cu Cu Se Se Cd Ge Se Se Cu Cu Se Se Cd Ge Se Se Cu Cu Se Se Cd Ge Se Se Cu Cu Se Se Cd Ge Se Se Cu O Hf O O Hf O O Hf O O Hf O O Hf O O Hf O O Hf O O Hf O O Hf O O Hf O O Hf O O Hf O O Hf O O Hf O O Hf O O Hf O O Hf O O Hf O O Hf O O Hf O O Hf O O Hf O O Hf O O Hf O O Hf O O Hf O O Hf O O Hf O O Hf O O Hf O O Hf O O Hf O O Hf O O Hf O O Hf O", "substrate_atoms": 64, "positions_from_the_learned_potential_A": [[-2.88, 5.77, 7.09], [1.17, 4.33, 7.14], [-1.15, 7.19, 7.14], [2.87, 2.88, 8.59], [-0.0, 11.51, 8.67], [4.41, 4.42, 10.15], [-4.42, 7.08, 10.16], [-0.0, 8.63, 11.4], [2.88, 5.75, 11.4], [-1.55, 7.3, 12.67], [1.55, 4.2, 12.67], [0.0, 0.0, 14.16], [2.88, 2.88, 14.16], [1.55, 1.55, 15.66], [4.2, 4.2, 15.66], [-2.88, 5.75, 16.92], [-0.0, 2.88, 16.92], [1.33, 4.43, 18.19], [-1.33, 7.08, 18.19], [2.88, 2.88, 19.68], [0.0, 0.0, 19.68], [4.43, 4.43, 21.18], [1.33, 1.33, 21.18], [-0.02, 8.62, 22.45], [2.84, 5.7, 22.46], [-1.53, 7.31, 23.76], [1.54, 4.19, 23.77], [0.01, 0.02, 25.22], [-2.86, 8.63, 25.29], [-4.06, 7.16, 26.74], [4.12, 4.35, 26.73], [-0.26, 2.51, 27.34], [2.88, 5.77, 7.09], [1.17, 10.08, 7.14], [-1.15, 1.44, 7.14], [2.87, 8.63, 8.59], [-0.0, 5.75, 8.67], [-1.34, 4.42, 10.15], [1.34, 7.08, 10.16], [-0.0, 2.88, 11.4], [-2.88, 5.75, 11.4], [-1.55, 1.55, 12.67], [-4.2, 4.2, 12.67], [0.0, 5.75, 14.16], [2.88, 8.63, 14.16], [1.55, 7.3, 15.66], [-1.55, 4.2, 15.66], [2.88, 5.75, 16.92], [-0.0, 8.63, 16.92], [-4.43, 4.43, 18.19], [-1.33, 1.33, 18.19], [-2.88, 2.88, 19.68], [0.0, 5.75, 19.68], [-1.33, 4.43, 21.18], [1.33, 7.08, 21.18], [0.03, 2.9, 22.45], [-2.84, 5.8, 22.46], [4.23, 7.27, 23.62], [-4.23, 4.24, 23.63], [-0.01, 5.74, 25.33], [2.87, 8.61, 25.05], [1.71, 7.28, 26.6], [-1.71, 4.17, 26.61], [0.31, 8.98, 27.32], [2.09, 8.49, 46.67], [-4.24, 4.46, 45.76], [-2.52, 5.04, 44.87], [2.09, 8.48, 44.09], [-1.93, 3.27, 43.15], [-2.48, 5.01, 42.18], [2.13, 8.46, 41.55], [-4.21, 4.43, 40.56], [-2.49, 5.01, 39.54], [2.11, 8.46, 39.02], [-1.91, 3.28, 38.0], [-2.49, 5.01, 36.99], [2.12, 8.46, 36.46], [-4.21, 4.43, 35.44], [-2.44, 4.84, 34.44], [2.21, 8.26, 33.79], [-1.88, 3.17, 32.86], [-2.15, 4.99, 31.93], [2.76, 8.56, 30.97], [-3.28, 4.63, 30.13], [-1.62, 5.24, 29.28], [-4.82, 6.19, 46.67], [0.36, 2.16, 45.76], [2.09, 2.74, 44.87], [-4.81, 6.18, 44.09], [-3.08, 6.73, 43.15], [2.12, 2.71, 42.18], [-4.78, 6.16, 41.55], [0.39, 2.13, 40.56], [2.11, 2.71, 39.54], [-4.79, 6.16, 39.02], [-3.06, 6.73, 38.0], [2.12, 2.71, 36.99], [-4.79, 6.16, 36.46], [0.39, 2.13, 35.44], [2.17, 2.53, 34.46], [-4.71, 5.96, 33.79], [-3.03, 6.62, 32.88], [2.4, 2.66, 31.95], [-4.15, 6.24, 30.96], [1.29, 2.3, 30.15], [-2.79, 8.62, 29.33], [-1.37, 7.34, 46.67], [-1.94, 9.06, 45.76], [-0.22, 9.64, 44.87], [-1.36, 7.33, 44.09], [0.37, 7.88, 43.15], [-0.18, 9.61, 42.18], [-1.33, 7.31, 41.55], [-1.91, 9.03, 40.56], [-0.19, 9.61, 39.54], [-1.34, 7.31, 39.02], [0.39, 7.88, 38.0], [-0.18, 9.61, 36.99], [-1.33, 7.31, 36.46], [-1.91, 9.03, 35.44], [-0.12, 9.41, 34.45], [-1.25, 7.11, 33.79], [0.41, 7.81, 32.88], [0.15, 9.62, 31.91], [-0.69, 7.44, 31.01], [-1.02, 9.22, 30.12], [0.7, 9.75, 29.18], [3.24, 5.03, 46.67], [2.66, 6.76, 45.76], [-1.37, 1.59, 44.87], [3.24, 5.03, 44.09], [4.97, 5.58, 43.15], [-1.33, 1.56, 42.18], [3.28, 5.01, 41.55], [2.69, 6.73, 40.56], [-1.34, 1.56, 39.54], [3.26, 5.01, 39.02], [4.99, 5.58, 38.0], [-1.34, 1.56, 36.99], [3.27, 5.01, 36.46], [2.69, 6.73, 35.44], [-1.28, 1.37, 34.44], [3.37, 4.79, 33.78], [5.02, 5.49, 32.86], [-1.03, 1.54, 31.9], [3.92, 5.1, 30.97], [3.52, 6.9, 30.14], [-0.56, 1.75, 29.2], [-0.22, 3.88, 46.67], [-0.79, 5.61, 45.76], [0.94, 6.19, 44.87], [-0.21, 3.88, 44.09], [1.52, 4.42, 43.15], [0.97, 6.16, 42.18], [-0.17, 3.86, 41.55], [-0.76, 5.58, 40.56], [0.96, 6.16, 39.54], [-0.19, 3.86, 39.02], [1.54, 4.43, 38.0], [0.97, 6.16, 36.99], [-0.18, 3.86, 36.46], [-0.76, 5.58, 35.44], [1.03, 5.95, 34.47], [-0.11, 3.65, 33.8], [1.56, 4.32, 32.9], [1.28, 6.14, 31.98], [0.44, 3.93, 31.02], [0.11, 5.75, 30.22], [1.77, 6.26, 29.31]], "relaxed_positions_A": [[-2.88, 5.77, 7.09], [1.17, 4.33, 7.14], [-1.15, 7.19, 7.14], [2.87, 2.88, 8.59], [-0.0, 11.51, 8.67], [4.41, 4.42, 10.15], [-4.42, 7.08, 10.16], [0.0, 8.63, 11.4], [2.88, 5.75, 11.4], [-1.55, 7.3, 12.67], [1.55, 4.2, 12.67], [0.0, 0.0, 14.16], [2.88, 2.88, 14.16], [1.55, 1.55, 15.66], [4.2, 4.2, 15.66], [-2.88, 5.75, 16.92], [0.0, 2.88, 16.92], [1.33, 4.43, 18.19], [-1.33, 7.08, 18.19], [2.88, 2.88, 19.68], [0.0, 0.0, 19.68], [4.43, 4.43, 21.18], [1.33, 1.33, 21.18], [-0.01, 8.62, 22.43], [2.83, 5.71, 22.45], [-1.53, 7.33, 23.76], [1.54, 4.17, 23.77], [0.03, 0.03, 25.23], [-2.85, 8.64, 25.3], [-4.06, 7.16, 26.8], [4.12, 4.38, 26.79], [-0.25, 2.53, 27.31], [2.88, 5.77, 7.09], [1.17, 10.08, 7.14], [-1.15, 1.44, 7.14], [2.87, 8.63, 8.59], [-0.0, 5.75, 8.67], [-1.34, 4.42, 10.15], [1.34, 7.08, 10.16], [0.0, 2.88, 11.4], [-2.88, 5.75, 11.4], [-1.55, 1.55, 12.67], [-4.2, 4.2, 12.67], [0.0, 5.75, 14.16], [2.88, 8.63, 14.16], [1.55, 7.3, 15.66], [-1.55, 4.2, 15.66], [2.88, 5.75, 16.92], [0.0, 8.63, 16.92], [-4.43, 4.43, 18.19], [-1.33, 1.33, 18.19], [-2.88, 2.88, 19.68], [0.0, 5.75, 19.68], [-1.33, 4.43, 21.18], [1.33, 7.08, 21.18], [0.02, 2.89, 22.43], [-2.83, 5.8, 22.45], [4.23, 7.25, 23.62], [-4.22, 4.25, 23.63], [-0.02, 5.73, 25.28], [2.87, 8.61, 25.03], [1.69, 7.28, 26.59], [-1.72, 4.17, 26.62], [0.3, 8.99, 27.29], [2.04, 8.46, 46.64], [-4.29, 4.43, 45.73], [-2.56, 5.01, 44.84], [2.04, 8.46, 44.06], [-1.98, 3.25, 43.12], [-2.53, 4.98, 42.14], [2.08, 8.44, 41.51], [-4.26, 4.4, 40.53], [-2.54, 4.98, 39.51], [2.07, 8.44, 38.98], [-1.96, 3.25, 37.97], [-2.53, 4.98, 36.95], [2.07, 8.43, 36.43], [-4.26, 4.4, 35.41], [-2.5, 4.87, 34.43], [2.15, 8.29, 33.77], [-1.92, 3.14, 32.83], [-2.17, 4.98, 31.92], [2.78, 8.56, 30.94], [-3.24, 4.63, 30.08], [-1.58, 5.26, 29.27], [-4.87, 6.16, 46.64], [0.31, 2.13, 45.73], [2.04, 2.71, 44.84], [-4.86, 6.15, 44.06], [-3.13, 6.7, 43.12], [2.07, 2.68, 42.14], [-4.83, 6.14, 41.51], [0.34, 2.1, 40.53], [2.07, 2.68, 39.51], [-4.84, 6.14, 38.98], [-3.11, 6.71, 37.97], [2.07, 2.68, 36.95], [-4.83, 6.13, 36.43], [0.34, 2.1, 35.41], [2.11, 2.56, 34.44], [-4.77, 5.99, 33.78], [-3.08, 6.59, 32.84], [2.37, 2.64, 31.95], [-4.14, 6.23, 30.94], [1.32, 2.3, 30.1], [-2.75, 8.61, 29.34], [-1.41, 7.31, 46.64], [-1.99, 9.03, 45.73], [-0.26, 9.62, 44.84], [-1.41, 7.3, 44.06], [0.32, 7.85, 43.12], [-0.23, 9.59, 42.14], [-1.37, 7.29, 41.51], [-1.96, 9.01, 40.53], [-0.23, 9.58, 39.51], [-1.39, 7.29, 38.98], [0.34, 7.86, 37.97], [-0.23, 9.59, 36.95], [-1.38, 7.28, 36.43], [-1.96, 9.01, 35.41], [-0.18, 9.44, 34.42], [-1.32, 7.15, 33.78], [0.37, 7.79, 32.84], [0.15, 9.61, 31.9], [-0.65, 7.44, 30.97], [-0.96, 9.23, 30.06], [0.77, 9.76, 29.17], [3.19, 5.01, 46.64], [2.62, 6.73, 45.73], [-1.41, 1.56, 44.84], [3.2, 5.0, 44.06], [4.93, 5.55, 43.12], [-1.38, 1.53, 42.14], [3.23, 4.98, 41.51], [2.64, 6.71, 40.53], [-1.38, 1.53, 39.51], [3.22, 4.98, 38.98], [4.94, 5.56, 37.97], [-1.38, 1.53, 36.95], [3.22, 4.98, 36.43], [2.64, 6.71, 35.41], [-1.34, 1.39, 34.43], [3.3, 4.82, 33.77], [4.98, 5.45, 32.83], [-1.06, 1.51, 31.91], [3.95, 5.08, 30.94], [3.56, 6.89, 30.11], [-0.55, 1.73, 29.2], [-0.26, 3.86, 46.64], [-0.84, 5.58, 45.73], [0.89, 6.16, 44.84], [-0.26, 3.85, 44.06], [1.47, 4.4, 43.12], [0.92, 6.14, 42.14], [-0.22, 3.83, 41.51], [-0.81, 5.56, 40.53], [0.92, 6.13, 39.51], [-0.23, 3.83, 38.98], [1.49, 4.41, 37.97], [0.92, 6.13, 36.95], [-0.23, 3.83, 36.43], [-0.81, 5.56, 35.41], [0.96, 5.99, 34.45], [-0.17, 3.68, 33.79], [1.52, 4.28, 32.86], [1.26, 6.13, 31.97], [0.45, 3.92, 30.98], [0.15, 5.75, 30.18], [1.81, 6.24, 29.3]], "largest_force_eV_per_A": 0.052}, "notes_on_the_results": {"known_limit": "Our DFT code often warns that a k-mesh, which is shifted off Γ, lacks the crystal's symmetry. For 107 bulk crystals with that warning, the HSE06 gaps were within 0.1 eV of VASP's. Its effect on the slabs is untested. ", "warnings": ["Cu₂CdGeSe₄'s bare levels, and so the dipole, are those of its partly filled plane, and may be far from a real surface's. So may the line-up, where the crystals hardly bond."]}, "run_times": ["structure search with the learned potential PET-MAD and D3 (169 atoms): 587 s on 16 vCPUs (AMD EPYC).", "r²SCAN+rVV10 potentials and edges of a bulk crystal in our DFT code, 2 runs (6 to 8 atoms): 4 to 15 s each on 16 vCPUs (AMD EPYC).", "HSE06 band edges of a bulk crystal in our DFT code, 2 runs (6 to 8 atoms): 7 to 19 s each on 16 vCPUs (AMD EPYC).", "r²SCAN+rVV10 relaxation of a slab in our DFT code, 3 runs (64 to 169 atoms): 58 to 817 s each on 16 vCPUs (AMD EPYC).", "r²SCAN+rVV10 single point of a slab in our DFT code, 3 runs (64 to 169 atoms): 119 to 516 s each on 16 vCPUs (AMD EPYC)."]}